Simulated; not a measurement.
{"formula": "RuOF3", "space_group": "P2_12_12_1", "property": "a calculation that gave no result", "of": {"calculation": "a fit to the energies of spin orders", "settings": {"transition": "Néel"}}, "method": {"name": "a fit to the energies of spin orders, for the crystal as relaxed in r²SCAN", "program": "The DFT code for the ground state"}, "notes": ["Those differ slightly, which adds to the error of any difference between the runs, and can by itself fail a check.", "The remaining notes are on the crystal's structure and ground state.", "r²SCAN can choose the wrong magnetic order, or give one to a crystal that really has none."], "caution": "The crystal's structure or ground state is in some doubt; see the notes after the results.", "structure": {"cell": {"a": 4.95, "b": 5.409, "c": 8.999}, "sites": [["Ru", "4a", 0.1444, 0.1319, 0.1419], ["O", "4a", 0.0161, 0.4042, 0.2432], ["F", "4a", 0.0351, 0.8699, 0.7439], ["F", "4a", 0.18, 0.6361, 0.4956], ["F", "4a", 0.2221, 0.1111, 0.5179]], "relaxed_in": "r²SCAN", "starting_structure": "a guess, made by putting other elements into another crystal's structure, and relaxing or resizing it with learned potentials"}, "ground_state": {"method": "r²SCAN", "program": "dft", "energy_above_hull_meV_per_atom": 0, "magnetic_order": "antiferromagnetic"}, "notes_on_the_results": {"notes": ["The calculation in r²SCAN gave no ordering temperature. The couplings were to be fitted to the energies of collinear orders. 15 runs were made, in cells of up to 40 atoms, of which 12 are left out, for moments that changed their sizes or directions. The k-meshes have 54 to 72 points. That leaves too few to fix the couplings, so there are no values. Spins that turn over or change size with their order don't follow a Heisenberg model.", "The remaining notes are on the crystal's structure and ground state.", "Without a U, the gap in r²SCAN of a compound with moments on an open d shell can be several times too narrow.", "The ground state leaves out spin–orbit coupling, which is strong on Ru, and can change or remove the moments, and with them the order and any gap."]}, "run_times": {"this_calculation": ["r²SCAN single point, 19 runs (spin-polarised): from 16 s (20 atoms, 72 k-points) to 53 s (40 atoms, 45 k-points) on 16 vCPUs (AMD EPYC), summing to 10 min.", "r²SCAN single point, 2 runs (20 atoms, 72 k-points, spin-polarised): 44 to 59 s each on 4 vCPUs (AMD EPYC).", "r²SCAN single point, 6 runs (40 atoms, spin-polarised): from 57 s to 2.6 min (both of those: 36 k-points) on 16 vCPUs, summing to 9.5 min.", "Together these used 5.4 vCPU-hours."]}}